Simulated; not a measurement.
{"series": "Ideal strengths of rhombohedral perovskite LaAlO3", "what_changes": "the load", "about": "These values are gathered from the members' own records, and the series may have further members that aren't given here. A pair of members is compared in the methods that have both. The methods disagree on it if two put it in opposite orders, each by more than any stated margin, and it's otherwise too close to tell if one is within that margin. Signs are counted likewise. A percentage is null where the mean size is within the margin. Agreement between methods doesn't show that they're right.", "quantities": [{"quantity": "the peak stress, in GPa", "methods_and_checks": [{"for": ["tension along [0 0 0 1]", "tension along [1 0 -1 0]", "tension along [2 -1 -1 0]"], "about": "The ideal strength is the first peak of the true stress against the engineering strain, along a path that keeps the cell's periodicity and the symmetry that the load leaves. It is an upper bound for a crystal with no defects, and real ones usually fail far below it. Each functional followed its own path in VASP 6.6.1 (a patched build), but any value of HSE06's is an estimate from a single point. On the cases calculated so far, the main method missed its check against published measurements, most of them taken from abstracts or at second hand: the limit in tension should be at least the strength of the best whiskers, nanowires and sheets, and was 2.4 times that at the median of 31 axes. But it was over 10% below in 5, mostly fcc metals along [1 1 0], whose measurements are themselves doubtful. Over all, the order was right in 84% of the pairs whose measurements differ by over 30%."}, {"for": ["shear on (0 0 0 1) along [-1 2 -1 0]", "shear on (0 1 -1 -1) along [1 0 -1 1]", "shear on (1 1 -2 0) along [-1 1 0 1]"], "about": "The ideal strength is the first peak of the true stress against the engineering strain, along a path that keeps the cell's periodicity and the symmetry that the load leaves. It is an upper bound for a crystal with no defects, and real ones usually fail far below it. Each functional followed its own path in VASP 6.6.1 (a patched build), but any value of HSE06's is an estimate from a single point. On the cases calculated so far, the main method missed its check against published measurements, most of them taken from abstracts or at second hand: a crystal's lowest limit in shear differed from the stress at an indenter's first pop-in by 38% (1.9 GPa) at the median of 22 crystals, and was the higher in 12, and the order was right in 83% of the pairs whose measurements differ by over 30%."}], "members": [{"member": "tension along [0 0 0 1]", "note": "In r²SCAN the path becomes unstable at about 0.57% strain and 2.21 GPa, which is 4% of its highest stress, by a soft phonon at Γ. Beyond that the crystal would leave this path. It may fail there, or turn into a less symmetric form that carries more, which wasn't followed.", "r2SCAN": 58.0, "PBEsol": 54.4, "RPBE": 46.4, "HSE06": 57.6}, {"member": "tension along [1 0 -1 0]", "note": "In r²SCAN the path becomes unstable at about 10.2% strain and 24.2 GPa, which is 84% of its highest stress, by a soft phonon at Γ. Beyond that the crystal would leave this path. It may fail there, or turn into a less symmetric form that carries more, which wasn't followed. A soft mode at Γ (0.84 THz) probably makes this crystal much more compliant over its first few tenths of a per cent of strain. So the modulus from the elastic constants is under half the path's slope, and the peak's ratio to it is unusually high.", "r2SCAN": 29.0, "PBEsol": 27.9, "RPBE": 21.8, "HSE06": 28.3}, {"member": "tension along [2 -1 -1 0]", "note": "In r²SCAN the path becomes unstable at about 11.1% strain and 26.2 GPa, which is 96% of its highest stress, by a soft phonon at Γ. Beyond that the crystal would leave this path. It may fail there, or turn into a less symmetric form that carries more, which wasn't followed. In r²SCAN the structure changes abruptly, or the stress dips, just past 8.8% strain and 24.8 GPa, so its highest stress may be another form's. In RPBE the structure changes abruptly, or the stress dips, just past 4.4% strain and 11.3 GPa, so its highest stress may be another form's. A soft mode at Γ (0.84 THz) probably makes this crystal much more compliant over its first few tenths of a per cent of strain. So the modulus from the elastic constants is under half the path's slope, and the peak's ratio to it is unusually high.", "r2SCAN": 27.3, "PBEsol": 24.5, "RPBE": 18.8, "HSE06": 25.8}, {"member": "shear on (0 0 0 1) along [-1 2 -1 0]", "note": "In r²SCAN the path becomes unstable at about 15.6% strain and 16.7 GPa, which is 70% of its highest stress, by a soft phonon at Γ. Beyond that the crystal would leave this path. It may fail there, or turn into a less symmetric form that carries more, which wasn't followed. In r²SCAN the structure changes abruptly, or the stress dips, just past 1.4% strain and 1.41 GPa, so its highest stress may be another form's. In PBEsol the structure changes abruptly, or the stress dips, just past 1.4% strain and 1.23 GPa, so its highest stress may be another form's. In RPBE the structure changes abruptly, or the stress dips, just past 7.0% strain and 6.49 GPa, so its highest stress may be another form's. A soft mode at Γ (0.84 THz) probably makes this crystal much more compliant over its first few tenths of a per cent of strain. So the modulus from the elastic constants is under half the path's slope, and the peak's ratio to it is unusually high.", "r2SCAN": 23.7, "PBEsol": 22.8, "RPBE": 17.8, "HSE06": 23.2}, {"member": "shear on (0 1 -1 -1) along [1 0 -1 1]", "note": "In r²SCAN the path becomes unstable at about 15.5% strain and 16.8 GPa, which is 70% of its highest stress, by a soft phonon at Γ. Beyond that the crystal would leave this path. It may fail there, or turn into a less symmetric form that carries more, which wasn't followed. A soft mode at Γ (0.84 THz) probably makes this crystal much more compliant over its first few tenths of a per cent of strain. So the modulus from the elastic constants is under half the path's slope, and the peak's ratio to it is unusually high.", "r2SCAN": 23.8, "PBEsol": 22.9, "RPBE": 17.8, "HSE06": 23.3}, {"member": "shear on (1 1 -2 0) along [-1 1 0 1]", "note": "In r²SCAN the path becomes unstable at about 14.5% strain and 14.2 GPa, which is 84% of its highest stress, by a soft phonon at Γ. Beyond that the crystal would leave this path. It may fail there, or turn into a less symmetric form that carries more, which wasn't followed. The functionals peak at very different strains, so they may not fail in the same way. A soft mode at Γ (0.84 THz) probably makes this crystal much more compliant over its first few tenths of a per cent of strain. So the modulus from the elastic constants is under half the path's slope, and the peak's ratio to it is unusually high.", "r2SCAN": 16.8, "PBEsol": 18.8, "RPBE": 13.9, "HSE06": 18.8}], "agreement": {"margin": 0.2, "all methods": {"on_each_member's_sign": {"agree": 6, "disagree": 0}, "on_each_pair's_order": {"agree": 14, "disagree": 0, "too_close_to_tell": 1}}, "PBEsol against r2SCAN": {"on_each_member's_sign": {"agree": 6, "disagree": 0}, "on_each_pair's_order": {"agree": 14, "disagree": 0, "too_close_to_tell": 1}, "mean_difference": -1.22, "mean_absolute_difference_as_percent_of_the_mean_size": 6.3, "mean_absolute_difference_in_changes_between_members_as_percent_of_their_mean_size": 15.0}, "RPBE against r2SCAN": {"on_each_member's_sign": {"agree": 6, "disagree": 0}, "on_each_pair's_order": {"agree": 14, "disagree": 0, "too_close_to_tell": 1}, "mean_difference": -7.02, "mean_absolute_difference_as_percent_of_the_mean_size": 23.6, "mean_absolute_difference_in_changes_between_members_as_percent_of_their_mean_size": 23.3}, "HSE06 against r2SCAN": {"on_each_member's_sign": {"agree": 6, "disagree": 0}, "on_each_pair's_order": {"agree": 14, "disagree": 0, "too_close_to_tell": 1}, "mean_difference": -0.267, "mean_absolute_difference_as_percent_of_the_mean_size": 3.1, "mean_absolute_difference_in_changes_between_members_as_percent_of_their_mean_size": 8.2}}}, {"quantity": "the strain at the peak, in per cent", "methods_and_checks": [{"for": ["tension along [0 0 0 1]", "tension along [1 0 -1 0]", "tension along [2 -1 -1 0]"], "about": "The ideal strength is the first peak of the true stress against the engineering strain, along a path that keeps the cell's periodicity and the symmetry that the load leaves. It is an upper bound for a crystal with no defects, and real ones usually fail far below it. Each functional followed its own path in VASP 6.6.1 (a patched build), but any value of HSE06's is an estimate from a single point. On the cases calculated so far, the main method missed its check against published measurements, most of them taken from abstracts or at second hand: the limit in tension should be at least the strength of the best whiskers, nanowires and sheets, and was 2.4 times that at the median of 31 axes. But it was over 10% below in 5, mostly fcc metals along [1 1 0], whose measurements are themselves doubtful. Over all, the order was right in 84% of the pairs whose measurements differ by over 30%."}, {"for": ["shear on (0 0 0 1) along [-1 2 -1 0]", "shear on (0 1 -1 -1) along [1 0 -1 1]", "shear on (1 1 -2 0) along [-1 1 0 1]"], "about": "The ideal strength is the first peak of the true stress against the engineering strain, along a path that keeps the cell's periodicity and the symmetry that the load leaves. It is an upper bound for a crystal with no defects, and real ones usually fail far below it. Each functional followed its own path in VASP 6.6.1 (a patched build), but any value of HSE06's is an estimate from a single point. On the cases calculated so far, the main method missed its check against published measurements, most of them taken from abstracts or at second hand: a crystal's lowest limit in shear differed from the stress at an indenter's first pop-in by 38% (1.9 GPa) at the median of 22 crystals, and was the higher in 12, and the order was right in 83% of the pairs whose measurements differ by over 30%."}], "members": [{"member": "tension along [0 0 0 1]", "note": "In r²SCAN the path becomes unstable at about 0.57% strain and 2.21 GPa, which is 4% of its highest stress, by a soft phonon at Γ. Beyond that the crystal would leave this path. It may fail there, or turn into a less symmetric form that carries more, which wasn't followed.", "r2SCAN": 42.5, "PBEsol": 40.0, "RPBE": 40.0}, {"member": "tension along [1 0 -1 0]", "note": "In r²SCAN the path becomes unstable at about 10.2% strain and 24.2 GPa, which is 84% of its highest stress, by a soft phonon at Γ. Beyond that the crystal would leave this path. It may fail there, or turn into a less symmetric form that carries more, which wasn't followed. A soft mode at Γ (0.84 THz) probably makes this crystal much more compliant over its first few tenths of a per cent of strain. So the modulus from the elastic constants is under half the path's slope, and the peak's ratio to it is unusually high.", "r2SCAN": 17.5, "PBEsol": 17.5, "RPBE": 17.5}, {"member": "tension along [2 -1 -1 0]", "note": "In r²SCAN the path becomes unstable at about 11.1% strain and 26.2 GPa, which is 96% of its highest stress, by a soft phonon at Γ. Beyond that the crystal would leave this path. It may fail there, or turn into a less symmetric form that carries more, which wasn't followed. In r²SCAN the structure changes abruptly, or the stress dips, just past 8.8% strain and 24.8 GPa, so its highest stress may be another form's. In RPBE the structure changes abruptly, or the stress dips, just past 4.4% strain and 11.3 GPa, so its highest stress may be another form's. A soft mode at Γ (0.84 THz) probably makes this crystal much more compliant over its first few tenths of a per cent of strain. So the modulus from the elastic constants is under half the path's slope, and the peak's ratio to it is unusually high.", "r2SCAN": 12.5, "PBEsol": 9.1, "RPBE": 12.5}, {"member": "shear on (0 0 0 1) along [-1 2 -1 0]", "note": "In r²SCAN the path becomes unstable at about 15.6% strain and 16.7 GPa, which is 70% of its highest stress, by a soft phonon at Γ. Beyond that the crystal would leave this path. It may fail there, or turn into a less symmetric form that carries more, which wasn't followed. In r²SCAN the structure changes abruptly, or the stress dips, just past 1.4% strain and 1.41 GPa, so its highest stress may be another form's. In PBEsol the structure changes abruptly, or the stress dips, just past 1.4% strain and 1.23 GPa, so its highest stress may be another form's. In RPBE the structure changes abruptly, or the stress dips, just past 7.0% strain and 6.49 GPa, so its highest stress may be another form's. A soft mode at Γ (0.84 THz) probably makes this crystal much more compliant over its first few tenths of a per cent of strain. So the modulus from the elastic constants is under half the path's slope, and the peak's ratio to it is unusually high.", "r2SCAN": 28.0, "PBEsol": 28.0, "RPBE": 28.0}, {"member": "shear on (0 1 -1 -1) along [1 0 -1 1]", "note": "In r²SCAN the path becomes unstable at about 15.5% strain and 16.8 GPa, which is 70% of its highest stress, by a soft phonon at Γ. Beyond that the crystal would leave this path. It may fail there, or turn into a less symmetric form that carries more, which wasn't followed. A soft mode at Γ (0.84 THz) probably makes this crystal much more compliant over its first few tenths of a per cent of strain. So the modulus from the elastic constants is under half the path's slope, and the peak's ratio to it is unusually high.", "r2SCAN": 28.0, "PBEsol": 28.0, "RPBE": 28.0}, {"member": "shear on (1 1 -2 0) along [-1 1 0 1]", "note": "In r²SCAN the path becomes unstable at about 14.5% strain and 14.2 GPa, which is 84% of its highest stress, by a soft phonon at Γ. Beyond that the crystal would leave this path. It may fail there, or turn into a less symmetric form that carries more, which wasn't followed. The functionals peak at very different strains, so they may not fail in the same way. A soft mode at Γ (0.84 THz) probably makes this crystal much more compliant over its first few tenths of a per cent of strain. So the modulus from the elastic constants is under half the path's slope, and the peak's ratio to it is unusually high.", "r2SCAN": 17.5, "PBEsol": 28.0, "RPBE": 28.0}], "agreement": {"margin": 2.0, "all methods": {"on_each_member's_sign": {"agree": 6, "disagree": 0}, "on_each_pair's_order": {"agree": 11, "disagree": 0, "too_close_to_tell": 4}}, "PBEsol against r2SCAN": {"on_each_member's_sign": {"agree": 6, "disagree": 0}, "on_each_pair's_order": {"agree": 11, "disagree": 0, "too_close_to_tell": 4}, "mean_difference": 0.767, "mean_absolute_difference_as_percent_of_the_mean_size": 11.2, "mean_absolute_difference_in_changes_between_members_as_percent_of_their_mean_size": 40.1}, "RPBE against r2SCAN": {"on_each_member's_sign": {"agree": 6, "disagree": 0}, "on_each_pair's_order": {"agree": 11, "disagree": 0, "too_close_to_tell": 4}, "mean_difference": 1.33, "mean_absolute_difference_as_percent_of_the_mean_size": 8.9, "mean_absolute_difference_in_changes_between_members_as_percent_of_their_mean_size": 33.9}}}]}